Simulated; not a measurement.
{"series": "Diffusion of Cr along grain boundaries of Rh (fcc)", "what_changes": "the boundary", "about": "These values are gathered from the members' own records, and the series may have further members that aren't given here. A pair of members is compared in the methods that have both. The methods disagree on it if two put it in opposite orders, each by more than any stated margin, and it's otherwise too close to tell if one is within that margin. Signs are counted likewise. A percentage is null where the mean size is within the margin. Agreement between methods doesn't show that they're right.", "quantities": [{"quantity": "activation energy in the easiest direction, in eV", "methods_and_checks": ["r²SCAN forms and saddles in the DFT code, from a learned potential's search, with the other methods as single points on those structures, scaled to their own lattices. They're at 0 K, with one defect in a small periodic cell. Each activation energy counts from the lowest state in its own cell, so a boundary that binds the mover can have a higher one than the crystal and still carry more. H, B, C, N and O were made to travel only as interstitials. This sort missed its lab check, of activation energies in metals. Differences between guests in one metal were off by 0.41 eV, or 148% of their measured size. Differences between metals' self-diffusion were off by 0.50 eV, or 54% of their measured size. Most guests' measurements are of the triple product, which includes segregation, and were compared with the route's top over the guest in the perfect crystal. The median of three of our higher-energy boundaries stood for a polycrystal. Each was taken in its easiest direction, though a real polycrystal needs the harder ones too."], "members": [{"member": "Σ11 (113)[1-10] symmetric tilt boundary", "r²SCAN": 2.35, "PBEsol": 2.75, "RPBE": 2.24}, {"member": "Σ5 (210)[001] symmetric tilt boundary", "r²SCAN": 1.76, "PBEsol": 1.91, "RPBE": 1.61}, {"member": "Σ5 (310)[001] symmetric tilt boundary", "r²SCAN": 1.37, "PBEsol": 1.38, "RPBE": 1.21}], "agreement": {"margin": 0.05, "PBEsol against r²SCAN": {"on_each_member's_sign": {"agree": 3, "disagree": 0}, "on_each_pair's_order": {"agree": 3, "disagree": 0}, "mean_difference": 0.187, "mean_absolute_difference_as_percent_of_the_mean_size": 10.2, "mean_absolute_difference_in_changes_between_members_as_percent_of_their_mean_size": 39.8}, "RPBE against r²SCAN": {"on_each_member's_sign": {"agree": 3, "disagree": 0}, "on_each_pair's_order": {"agree": 3, "disagree": 0}, "mean_difference": -0.14, "mean_absolute_difference_as_percent_of_the_mean_size": 7.7, "mean_absolute_difference_in_changes_between_members_as_percent_of_their_mean_size": 5.1}}}, {"quantity": "segregation energy of the lowest state, in eV (negative where it's bound)", "methods_and_checks": ["r²SCAN forms and saddles in the DFT code, from a learned potential's search, with the other methods as single points on those structures, scaled to their own lattices. They're at 0 K, with one defect in a small periodic cell. Each activation energy counts from the lowest state in its own cell, so a boundary that binds the mover can have a higher one than the crystal and still carry more. H, B, C, N and O were made to travel only as interstitials. This sort missed its lab check, of activation energies in metals. Differences between guests in one metal were off by 0.41 eV, or 148% of their measured size. Differences between metals' self-diffusion were off by 0.50 eV, or 54% of their measured size. Most guests' measurements are of the triple product, which includes segregation, and were compared with the route's top over the guest in the perfect crystal. The median of three of our higher-energy boundaries stood for a polycrystal. Each was taken in its easiest direction, though a real polycrystal needs the harder ones too."], "members": [{"member": "Σ11 (113)[1-10] symmetric tilt boundary", "r²SCAN": -0.01, "PBEsol": -0.03, "RPBE": -0.02}, {"member": "Σ5 (210)[001] symmetric tilt boundary", "r²SCAN": -0.08, "PBEsol": -0.29, "RPBE": -0.16}, {"member": "Σ5 (310)[001] symmetric tilt boundary", "r²SCAN": -0.08, "PBEsol": -0.14, "RPBE": -0.1}], "agreement": {"margin": 0.05, "PBEsol against r²SCAN": {"on_each_member's_sign": {"agree": 2, "disagree": 0, "too_close_to_tell": 1}, "on_each_pair's_order": {"agree": 2, "disagree": 0, "too_close_to_tell": 1}, "mean_difference": -0.0967, "mean_absolute_difference_as_percent_of_the_mean_size": 170.6, "mean_absolute_difference_in_changes_between_members_as_percent_of_their_mean_size": null}, "RPBE against r²SCAN": {"on_each_member's_sign": {"agree": 2, "disagree": 0, "too_close_to_tell": 1}, "on_each_pair's_order": {"agree": 2, "disagree": 0, "too_close_to_tell": 1}, "mean_difference": -0.0367, "mean_absolute_difference_as_percent_of_the_mean_size": 64.7, "mean_absolute_difference_in_changes_between_members_as_percent_of_their_mean_size": null}}}, {"quantity": "activation energy in the easiest direction less the perfect crystal's, in eV", "methods_and_checks": ["r²SCAN forms and saddles in the DFT code, from a learned potential's search, with the other methods as single points on those structures, scaled to their own lattices. They're at 0 K, with one defect in a small periodic cell. Each activation energy counts from the lowest state in its own cell, so a boundary that binds the mover can have a higher one than the crystal and still carry more. H, B, C, N and O were made to travel only as interstitials. This sort missed its lab check, of activation energies in metals. Differences between guests in one metal were off by 0.41 eV, or 148% of their measured size. Differences between metals' self-diffusion were off by 0.50 eV, or 54% of their measured size. Most guests' measurements are of the triple product, which includes segregation, and were compared with the route's top over the guest in the perfect crystal. The median of three of our higher-energy boundaries stood for a polycrystal. Each was taken in its easiest direction, though a real polycrystal needs the harder ones too."], "members": [{"member": "Σ11 (113)[1-10] symmetric tilt boundary", "r²SCAN": -1.28, "PBEsol": -1.08, "RPBE": -1.05}, {"member": "Σ5 (210)[001] symmetric tilt boundary", "r²SCAN": -1.87, "PBEsol": -1.92, "RPBE": -1.68}, {"member": "Σ5 (310)[001] symmetric tilt boundary", "r²SCAN": -2.25, "PBEsol": -2.45, "RPBE": -2.08}], "agreement": {"margin": 0.05, "PBEsol against r²SCAN": {"on_each_member's_sign": {"agree": 3, "disagree": 0}, "on_each_pair's_order": {"agree": 3, "disagree": 0}, "mean_difference": -0.0167, "mean_absolute_difference_as_percent_of_the_mean_size": 8.3, "mean_absolute_difference_in_changes_between_members_as_percent_of_their_mean_size": 41.2}, "RPBE against r²SCAN": {"on_each_member's_sign": {"agree": 3, "disagree": 0}, "on_each_pair's_order": {"agree": 3, "disagree": 0}, "mean_difference": 0.197, "mean_absolute_difference_as_percent_of_the_mean_size": 10.9, "mean_absolute_difference_in_changes_between_members_as_percent_of_their_mean_size": 6.2}}}, {"quantity": "activation energy of that mover's dilute flux in the easiest direction less the perfect crystal's, in eV (with the segregation energy counted)", "methods_and_checks": ["r²SCAN forms and saddles in the DFT code, from a learned potential's search, with the other methods as single points on those structures, scaled to their own lattices. They're at 0 K, with one defect in a small periodic cell. Each activation energy counts from the lowest state in its own cell, so a boundary that binds the mover can have a higher one than the crystal and still carry more. H, B, C, N and O were made to travel only as interstitials. This sort missed its lab check, of activation energies in metals. Differences between guests in one metal were off by 0.41 eV, or 148% of their measured size. Differences between metals' self-diffusion were off by 0.50 eV, or 54% of their measured size. Most guests' measurements are of the triple product, which includes segregation, and were compared with the route's top over the guest in the perfect crystal. The median of three of our higher-energy boundaries stood for a polycrystal. Each was taken in its easiest direction, though a real polycrystal needs the harder ones too."], "members": [{"member": "Σ11 (113)[1-10] symmetric tilt boundary", "r²SCAN": -1.29, "PBEsol": -1.11, "RPBE": -1.07}, {"member": "Σ5 (210)[001] symmetric tilt boundary", "r²SCAN": -1.95, "PBEsol": -2.21, "RPBE": -1.84}, {"member": "Σ5 (310)[001] symmetric tilt boundary", "r²SCAN": -2.34, "PBEsol": -2.58, "RPBE": -2.18}], "agreement": {"margin": 0.05, "PBEsol against r²SCAN": {"on_each_member's_sign": {"agree": 3, "disagree": 0}, "on_each_pair's_order": {"agree": 3, "disagree": 0}, "mean_difference": -0.107, "mean_absolute_difference_as_percent_of_the_mean_size": 12.2, "mean_absolute_difference_in_changes_between_members_as_percent_of_their_mean_size": 41.9}, "RPBE against r²SCAN": {"on_each_member's_sign": {"agree": 3, "disagree": 0}, "on_each_pair's_order": {"agree": 3, "disagree": 0}, "mean_difference": 0.163, "mean_absolute_difference_as_percent_of_the_mean_size": 8.8, "mean_absolute_difference_in_changes_between_members_as_percent_of_their_mean_size": 10.5}}}]}